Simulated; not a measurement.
{"series": "Adsorption of the chlorosilanes on Si(100)-(2×1), with one OH and one H on each dimer, and every OH on the same side of the row", "what_changes": "the number of Cl", "about": "These values are gathered from the members' own records, and the series may have further members that aren't given here. A pair of members is compared in the methods that have both. The methods disagree on it if two put it in opposite orders, each by more than any stated margin, and it's otherwise too close to tell if one is within that margin. Signs are counted likewise. A percentage is null where the mean size is within the margin. Agreement between methods doesn't show that they're right.", "quantities": [{"quantity": "adsorption energy, in eV", "methods_and_checks": ["Plane-wave PAW DFT, with one adsorbate in a periodic slab's cell. A learned potential proposed the poses, r²SCAN+rVV10 relaxed the best, and the other functionals took its lowest structure, which they relaxed again on metals and left as it was elsewhere, so another form may be lower in them. Each value is for the lowest structure found in which the adsorbate stays whole, counted from the clean slab and the free adsorbate, and is negative for binding. A member that reacted in every start, or in effect in its lowest structure, is missing. Reactions weren't searched for and no barrier was calculated, so a member with no remark on a lower product may be only metastable too. Members can also differ in their cell, as each one's coverage shows, and unlike surfaces in their slab's thickness and in how fully they're ended."], "members": [{"member": "SiH4", "note": "0.8 per nm²; no bond to the surface; counted from a metastable form of the clean slab; its class is unchecked against measurements", "r²SCAN+rVV10": -0.26, "rev-vdW-DF2": -0.25, "RPBE-D3": -0.22, "HSE06-D3": -0.33, "ωB97M-V": -0.32}, {"member": "SiH3Cl", "note": "0.8 per nm²; hydrogen-bonded; counted from a metastable form of the clean slab; its class is unchecked against measurements", "r²SCAN+rVV10": -0.4, "rev-vdW-DF2": -0.39, "RPBE-D3": -0.34, "HSE06-D3": -0.49, "ωB97M-V": -0.46}, {"member": "SiH2Cl2", "note": "0.8 per nm²; hydrogen-bonded; counted from a metastable form of the clean slab; its class is unchecked against measurements", "r²SCAN+rVV10": -0.46, "rev-vdW-DF2": -0.45, "RPBE-D3": -0.41, "HSE06-D3": -0.56, "ωB97M-V": -0.52}, {"member": "SiHCl3", "note": "0.8 per nm²; hydrogen-bonded; counted from a metastable form of the clean slab; the search also met a lower product of a reaction, at -0.86 eV in r²SCAN+rVV10; its class is unchecked against measurements", "r²SCAN+rVV10": -0.43, "rev-vdW-DF2": -0.4, "RPBE-D3": -0.39, "HSE06-D3": -0.53, "ωB97M-V": -0.49}, {"member": "SiCl4", "note": "0.8 per nm²; no bond to the surface; counted from a metastable form of the clean slab; its class is unchecked against measurements", "r²SCAN+rVV10": -0.36, "rev-vdW-DF2": -0.34, "RPBE-D3": -0.35, "HSE06-D3": -0.46, "ωB97M-V": -0.42}], "agreement": {"margin": 0.05, "all methods": {"on_each_member's_sign": {"agree": 5, "disagree": 0}, "on_each_pair's_order": {"agree": 6, "disagree": 0, "too_close_to_tell": 4}}, "rev-vdW-DF2 against r²SCAN+rVV10": {"on_each_member's_sign": {"agree": 5, "disagree": 0}, "on_each_pair's_order": {"agree": 7, "disagree": 0, "too_close_to_tell": 3}, "mean_difference": 0.016, "mean_absolute_difference_as_percent_of_the_mean_size": 4.2, "mean_absolute_difference_in_changes_between_members_as_percent_of_their_mean_size": 10.6}, "RPBE-D3 against r²SCAN+rVV10": {"on_each_member's_sign": {"agree": 5, "disagree": 0}, "on_each_pair's_order": {"agree": 6, "disagree": 0, "too_close_to_tell": 4}, "mean_difference": 0.04, "mean_absolute_difference_as_percent_of_the_mean_size": 10.5, "mean_absolute_difference_in_changes_between_members_as_percent_of_their_mean_size": 23.4}, "HSE06-D3 against r²SCAN+rVV10": {"on_each_member's_sign": {"agree": 5, "disagree": 0}, "on_each_pair's_order": {"agree": 7, "disagree": 0, "too_close_to_tell": 3}, "mean_difference": -0.092, "mean_absolute_difference_as_percent_of_the_mean_size": 24.1, "mean_absolute_difference_in_changes_between_members_as_percent_of_their_mean_size": 14.9}, "ωB97M-V against r²SCAN+rVV10": {"on_each_member's_sign": {"agree": 5, "disagree": 0}, "on_each_pair's_order": {"agree": 7, "disagree": 0, "too_close_to_tell": 3}, "mean_difference": -0.06, "mean_absolute_difference_as_percent_of_the_mean_size": 15.7, "mean_absolute_difference_in_changes_between_members_as_percent_of_their_mean_size": 0.0}}}]}